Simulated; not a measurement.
{"formula": "Fr2AgAlCl6", "space_group": "Fm-3m", "property": "relaxed structure and formation energy", "method": {"name": "r²SCAN+rVV10", "program": "dft", "known_error": "On compounds with a large volume per atom in our tests, it missed measured formation enthalpies by 0.06 eV per atom and volumes by 1.7% on average."}, "notes": ["A learned potential took the relaxation's first steps, and DFT finished it. No distortion of lower symmetry was looked for, except any that an order of spins or orbitals brings, so the crystal may be unstable against one.", "The values with spin–orbit coupling rest on a further run, with no atom moved. All the others leave it out.", "The hull is built from a list of measured and predicted phases of these elements, in the same method. Most of those were relaxed by a learned potential and then loosely by DFT, which in a few left the potential's cell as it was.", "Our list of phases has no other structure of this formula, so none was compared.", "Nearly all the compounds of Fr from which the hull is built are copies of like elements' compounds, so a missing competing phase is likelier than usual.", "Francium has no stable isotope, so this crystal is radioactive.", "r²SCAN+rVV10 puts Cu's and Ag's filled d levels too high, so such a compound's gap is typically 1 to 2 eV too narrow, and can close."], "structure": {"cell": {"a": 10.221}, "sites": [["Fr", "8c", 0.25, 0.25, 0.25], ["Ag", "4a", 0, 0, 0], ["Al", "4b", 0.5, 0.5, 0.5], ["Cl", "24e", 0.27, 0, 0]], "relaxed_in": "r²SCAN+rVV10", "before_relaxation": {"source": "a guess, made by putting other elements into another crystal's structure, with its cell estimated from like compounds, by learned potentials and a fit to DFT's volumes", "space_group": "Fm-3m", "cell": {"a": 10.368}, "sites": [["Fr", "8c", 0.25, 0.25, 0.25], ["Ag", "4a", 0, 0, 0], ["Al", "4b", 0.5, 0.5, 0.5], ["Cl", "24e", 0.2706, 0, 0]]}}, "values": {"formation_energy_eV_per_atom": -1.856, "energy_above_hull_meV_per_atom": 12, "band_gap_eV": 2.84, "gap_is_direct": true, "least_direct_gap_eV": 2.84, "density_g_per_cm3": 4.94, "volume_Å3_per_atom": 26.69, "magnetic_order": "none", "formation_energy_with_spin_orbit_eV_per_atom": -1.855, "band_gap_with_spin_orbit_eV": 2.82, "least_direct_gap_with_spin_orbit_eV": 2.82, "dimensions_of_bonding": 3, "is_polar": false, "nearest_neighbours_Å": {"Al–Cl": 2.35, "Ag–Cl": 2.76, "Fr–Cl": 3.62}, "neighbours": {"Fr": "12 Cl at 3.62 Å [FrCl₁₂ cuboctahedron]", "Ag": "6 Cl at 2.76 Å [AgCl₆ octahedron]", "Al": "6 Cl at 2.35 Å [AlCl₆ octahedron]", "Cl": "1 Al at 2.35 Å, 1 Ag at 2.76 Å (Al–Cl–Ag 180°) and 4 Fr at 3.62 Å"}, "lowest_mixture_of_other_formulas": [{"formula": "FrAlCl4", "space_group": "Pnma", "share_of_atoms": 0.6, "formation_energy_eV_per_atom": -2.123, "structure_is_by_analogy": true}, {"formula": "FrAgCl2", "space_group": "Cmcm", "share_of_atoms": 0.4, "formation_energy_eV_per_atom": -1.486, "structure_is_by_analogy": true}], "energy_above_that_mixture_meV_per_atom": 12}, "notes_on_the_results": {"notes": ["Through its 6 Cl, Ag shares corners with 6 Al. Through its 6 Cl, Al shares corners with 6 Ag. That count leaves out Fr.", "The formation energy is relative to bcc Fr (a calculated form, as the solid has never been made), fcc Ag, fcc Al and Cl₂ molecules.", "The relaxed crystal is itself among the listed phases, one built by analogy with a form of Cs₂AgAlCl₆.", "No moments survive from a start with parallel spins.", "The band gap is direct, at Γ."]}, "run_times": {"relaxation_and_ground_state": ["The learned potential PET-MAD, first guess at the structure, which DFT may not use (10 atoms): 9 s on 4 vCPUs (AMD EPYC).", "r²SCAN+rVV10 single point, 3 runs (10 atoms): from 8 s (3×3×3 k-mesh) to 20 s (4×4×4 k-mesh, spin-polarised) on 4 vCPUs (AMD EPYC), summing to 39 s.", "r²SCAN+rVV10 relaxation (10 atoms, 4×4×4 k-mesh, 4 steps): 74 s on 4 vCPUs (Intel Xeon).", "r²SCAN+rVV10 single point with band energies, 2 runs (10 atoms, 4×4×4 k-mesh): 10 s (bands at 2 k-points) and 25 s (bands at 20 k-points) on 4 vCPUs.", "r²SCAN+rVV10+SOC single point with band energies (10 atoms, 3×3×3 k-mesh, bands at 6 k-points): 13 s on 16 vCPUs (AMD EPYC).", "Together these used 14 vCPU-minutes."]}}